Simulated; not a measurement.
{"subject": "Segregation of C to the Σ5 (210)[001] symmetric tilt boundary of Cu (fcc)", "series": ["Guests at the Σ5 (210)[001] symmetric tilt boundary of Cu (fcc), in which the guest changes", "C at the grain boundaries of Cu (fcc), in which the boundary changes", "C at the Σ5 (210)[001] symmetric tilt boundary of fcc metals, in which the host changes"], "method": "Plane-wave PAW r²SCAN, at a cutoff of 450 eV, with no spin–orbit coupling, zero-point energy or entropy. The periodic cell has 180 sites and one guest for every 0.86 nm² of the boundary, 8.8 Å from its images. Its size is fixed, and its second boundary, whose atoms are held, is 12.3 Å away. The learned potential PET-MAD proposed forms at the boundary from 47 starts. r²SCAN relaxed 6 of those forms, mostly the likeliest to be lowest. The perfect crystal, in a cell of 108 sites, was searched likewise. The starts had the guest both on sites and in holes, and an atom that it replaces goes to the perfect crystal. A guest beside a vacancy wasn't tried, and a large one may lie lower there. Relaxations ran to 0.015 eV/Å, looser than the program's default, on 4 k-points with a Gaussian smearing of 0.25 eV. Each energy is a single point on 27 k-points, at a smearing of 0.15 eV, with a search for lower electronic states, extrapolated to no smearing. In those the program solves a few k-points and interpolates to the rest, which isn't its default, and the search's trials take a coarser mesh. The other cells' meshes are about as dense. The other methods are such single points on r²SCAN's lowest structures, scaled to their own volume of Cu: PBEsol (390 eV, lengths × 0.9964) and RPBE (390 eV, lengths × 1.0269). Neighbours are an element's atoms up to 1.25 times as far as its nearest. A segregation energy is a form's energy less that of the guest's lowest form in the perfect crystal, so a negative one means that the boundary binds it. Whether the guest would dissolve or precipitate isn't tested.", "known_errors": "In our tests on 14 cases in metals, twice the area moved the lowest segregation energy by 0.04 eV on average (6% of the mean size, and at most 0.20 eV), and the change in the work of separation by 0.05 eV on average (5% of the mean size, and at most 0.39 eV). Harder searches on other potentials found a form over 0.05 eV lower, in the bulk or at the boundary, in none of 40 random cases, and on the faces in 1 of 40.", "lab_check": "This sort missed its lab check, of segregation energies in metals. Differences between guests' enthalpies in one metal were off by 0.43 eV, or 139% of their measured size. The median of three of our higher-energy boundaries stood for a polycrystal. Ours is the lowest site's energy at 0 K, while a measurement is made hot, and averages over many sites.", "clean_boundary": {"method": "r²SCAN", "crystal": "fcc", "sigma": 5, "disorientation_deg": 36.87, "energy_J_m2": 0.999, "excess_volume_A": 0.35, "work_of_separation_J_m2": 2.86, "roomiest_hole_radius_A": 2.02, "roomiest_hole_radius_in_the_bulk_A": 1.79, "repeat_in_coincidence_cells": 1, "found_by": "A search of 1,082 trials on interatomic potentials, ranked by the learned PET-MAD, varied the grains' slide, the boundary's number of atoms and its repeat, at the crystal's composition. r²SCAN relaxed the lowest candidates, and this is the lowest of those that ended soundly, or the simplest that ties with it."}, "in_the_perfect_crystal": [{"form": "interstitial", "r²SCAN": {"nearest_site_of_the_clean_cell_A": 1.79, "guest_to_neighbours_A": {"Cu": [1.9, 1.9, 1.91, 1.91, 1.91, 1.91]}, "guest_Voronoi_volume_A3": 6.9, "largest_move_of_the_host_A": 0.12, "guest_Bader_charge_e": -1.01}}, {"form": "off its site, with one Cu site left empty 1.6 Å away", "r²SCAN": {"site_without_the_guest": {"neighbours": "12 Cu at a mean 2.53 Å", "Voronoi_volume_A3": 11.4}, "guest_off_that_site_A": 1.55, "guest_to_neighbours_A": {"Cu": [1.89, 1.89, 1.89, 1.89, 2.04]}, "guest_Voronoi_volume_A3": 9.7, "largest_move_of_the_host_A": 0.09, "guest_Bader_charge_e": -0.89, "above_the_lowest_eV": 1.0}}], "at_the_boundary": [{"form": "interstitial, on the plane", "such_places_per_nm2": 7.0, "r²SCAN": {"nearest_site_of_the_clean_cell_A": 1.88, "guest_to_neighbours_A": {"Cu": [2.04, 2.06, 2.06, 2.11, 2.11, 2.11, 2.11]}, "guest_Voronoi_volume_A3": 8.3, "largest_move_of_the_host_A": 0.16, "guest_Bader_charge_e": -0.99, "segregation_energy_eV": -0.82}}, {"form": "interstitial, on the plane", "such_places_per_nm2": 7.0, "r²SCAN": {"nearest_site_of_the_clean_cell_A": 1.78, "guest_to_neighbours_A": {"Cu": [1.94, 1.94, 1.94, 1.94, 1.96, 1.96]}, "guest_Voronoi_volume_A3": 7.8, "largest_move_of_the_host_A": 0.18, "guest_Bader_charge_e": -0.99, "segregation_energy_eV": -0.7}}, {"form": "in place of Cu, 1.1 Å from the plane", "such_places_per_nm2": 13.99, "r²SCAN": {"site_without_the_guest": {"neighbours": "10 Cu at a mean 2.49 Å", "Voronoi_volume_A3": 11.8}, "guest_off_that_site_A": 0.44, "guest_to_neighbours_A": {"Cu": [2.01, 2.03, 2.1, 2.1, 2.12, 2.14, 2.18]}, "guest_Voronoi_volume_A3": 8.4, "largest_move_of_the_host_A": 0.65, "guest_Bader_charge_e": -1.0, "segregation_energy_eV": -0.48}}, {"form": "interstitial, 1.6 Å from the plane", "such_places_per_nm2": 13.99, "r²SCAN": {"nearest_site_of_the_clean_cell_A": 1.67, "guest_to_neighbours_A": {"Cu": [1.9, 1.91, 1.92, 1.92, 1.93, 2.01]}, "guest_Voronoi_volume_A3": 7.3, "largest_move_of_the_host_A": 0.23, "guest_Bader_charge_e": -1.02, "segregation_energy_eV": -0.42}}, {"form": "interstitial, 3.1 Å from the plane", "such_places_per_nm2": 13.99, "r²SCAN": {"nearest_site_of_the_clean_cell_A": 1.68, "guest_to_neighbours_A": {"Cu": [1.92, 1.93, 1.93, 1.93, 1.95, 2.02]}, "guest_Voronoi_volume_A3": 7.4, "largest_move_of_the_host_A": 0.36, "guest_Bader_charge_e": -0.99, "segregation_energy_eV": -0.12}}], "lowest_form": {"segregation_energy_eV": {"r²SCAN": -0.82, "PBEsol": -0.87, "RPBE": -0.53}, "agreement": "The methods agree on the sign. In r²SCAN, PBEsol and RPBE the boundary binds the guest. They span 0.34 eV, or 39% of the largest."}, "cohesion": {"method": "The cell is parted at the weakest cut that was found for the clean boundary (others may be as weak) by 13 Å of vacuum, with a dipole correction, and relaxed. The change in the work of separation is the guest's energy on the faces less that in its lowest form at the boundary (Rice and Wang's measure), so a positive one strengthens it and a negative one embrittles it. This is ideal brittle parting, with no plasticity, and it matters only as far as the guest gathers there. r²SCAN relaxed 3 of the potential's forms on the faces.", "lab_check": "This sort passed its lab check, of the sign of a guest's effect on cohesion in metals. Most of those measurements are loose, and the size of the change is unchecked.", "with_the_guest_in_its_lowest_form_on_or_just_under_either_face": {"form": "added, 0.2 Å beneath the outermost plane of a face", "r²SCAN": {"guest_to_neighbours_A": {"Cu": [1.87, 1.9, 1.9, 1.92, 2.2]}, "largest_move_of_the_host_A": 0.17, "guest_Bader_charge_e": -0.91, "change_in_work_function_eV": 0.05, "segregation_energy_eV": -0.71}, "change_in_work_of_separation_eV_per_guest": {"r²SCAN": 0.11, "PBEsol": 0.17, "RPBE": 0.03}, "at_this_coverage": {"r²SCAN": {"J_m2": 0.02, "percent_of_the_clean_work": 0.7}}, "agreement": "In r²SCAN and PBEsol it raises the work of separation of the boundary. In RPBE the value is within 0.05 eV of zero. They span 0.14 eV, or 82% of the largest."}, "with_the_guest_left_where_that_cut_finds_it": "the same form"}, "structure": {"about": "The lowest form at the boundary, relaxed in r²SCAN, in Å, from the guest outwards. The boundary is normal to z.", "cell": [[10.727, 0.0, 0.0], [3.576, 7.995, 0.0], [0.0, 0.0, 24.686]], "atoms": "C 0.00 0.00 0.00; Cu 0.01 -2.04 0.00; Cu 0.00 1.26 -1.63; Cu 0.00 1.26 1.64; Cu 1.73 -0.39 -1.14; Cu -1.73 -0.40 -1.14; Cu -1.73 -0.40 1.14; Cu 1.73 -0.39 1.15; Cu 1.82 2.18 0.00; Cu -1.82 2.18 0.00; Cu 0.01 -1.25 -2.65; Cu 0.00 -1.25 2.66; Cu -1.77 -2.80 -1.71; Cu -1.77 -2.80 1.71; Cu 1.79 -2.80 -1.71; Cu 1.79 -2.80 1.72; Cu -0.01 3.68 1.14; Cu -0.01 3.68 -1.13; Cu -1.79 0.42 -3.41; Cu 1.79 0.42 -3.41; Cu -1.79 0.42 3.41; Cu 1.79 0.42 3.42; Cu 3.55 -1.91 0.00; Cu -3.56 -1.91 0.00; Cu -3.56 1.20 -1.67; Cu -3.56 1.20 1.67; Cu 3.56 1.20 1.68; Cu 3.56 1.20 -1.67; Cu 1.78 2.78 -2.57; Cu 1.78 2.78 2.57; Cu -1.79 2.79 -2.57; Cu -1.79 2.78 2.57; Cu 3.55 -1.21 -2.55; Cu -3.56 -1.22 -2.54; Cu 3.56 -1.21 2.56; Cu -3.56 -1.22 2.55; Cu 0.00 1.99 -4.15; Cu 0.00 1.99 4.15; Cu 0.01 -3.60 -3.42; Cu 0.00 -3.60 3.42; Cu -1.80 -2.01 -4.17; Cu 1.80 -2.00 -4.18; Cu -1.80 -2.01 4.18; Cu 1.80 -2.00 4.18; Cu 0.00 -0.40 -4.99; Cu 0.00 -0.40 5.00; Cu 3.59 3.61 -1.13; Cu -3.59 3.62 -1.13; Cu 3.59 3.61 1.14; Cu -3.59 3.62 1.14; Cu -5.37 -0.37 -1.13; Cu -5.37 -0.37 1.14; Cu 5.37 2.05 0.00; Cu -3.57 1.99 -4.16; Cu 3.58 1.99 -4.16; Cu 3.58 1.99 4.17; Cu -3.58 1.99 4.17; Cu 3.58 -3.58 -3.41; Cu 3.58 -3.58 3.41; Cu -3.58 -3.58 -3.41; Cu -3.58 -3.58 3.42; Cu -3.58 -0.40 -4.97; Cu 3.58 -0.40 -4.97; Cu -3.58 -0.40 4.98; Cu 3.58 -0.40 4.98; Cu -1.79 1.20 -5.79; Cu 1.79 1.20 -5.79; Cu 1.79 1.20 5.79; Cu -1.79 1.20 5.79; Cu -5.38 -2.77 -1.67; Cu -5.38 -2.77 1.67; Cu 5.37 0.41 3.41; Cu 5.37 0.41 -3.41; Cu 1.79 3.59 -4.98; Cu -1.79 3.59 -4.97; Cu 1.79 3.59 4.98; Cu -1.79 3.59 4.98; Cu 0.00 -2.80 -5.79; Cu 0.00 -2.79 5.79; Cu 5.37 2.76 -2.57; Cu 5.37 2.75 2.57; Cu -1.79 -1.20 -6.57; Cu 1.79 -1.20 -6.57; Cu -1.79 -1.20 6.57; Cu 1.79 -1.20 6.57; Cu -5.36 -2.00 -4.15; Cu -5.37 -2.00 4.15; Cu 0.00 2.80 -6.56; Cu 0.00 2.80 6.56; Cu 3.58 -2.79 -5.79; Cu -3.58 -2.80 -5.79; Cu 3.58 -2.79 5.79; Cu -3.58 -2.80 5.79; Cu 0.00 0.41 -7.38; Cu 0.00 0.41 7.39; Cu -3.57 2.80 -6.56; Cu 5.37 1.20 -5.78; Cu 3.58 2.80 -6.56; Cu 3.58 2.80 6.57; Cu 5.37 1.20 5.79; Cu -3.57 2.80 6.57; Cu 5.37 3.59 -4.97; Cu 5.37 3.59 4.98; Cu -3.58 0.41 -7.38; Cu 3.58 0.41 -7.38; Cu -3.58 0.41 7.38; Cu 3.58 0.41 7.38; Cu -1.79 -3.59 -7.37; Cu 1.79 -3.59 -7.38; Cu -1.79 -3.59 7.38; Cu 1.79 -3.59 7.38; Cu 0.00 -1.99 -8.19; Cu 0.00 -1.99 8.19; Cu -5.36 -1.20 -6.56; Cu -5.36 -1.20 6.57; Cu 1.79 2.01 -8.19; Cu -1.79 2.01 -8.19; Cu 1.79 2.01 8.19; Cu -1.79 2.00 8.19; Cu -1.79 -0.41 -8.94; Cu 1.79 -0.41 -8.94; Cu -1.79 -0.41 8.95; Cu 1.79 -0.41 8.95; Cu -3.58 -1.99 -8.19; Cu 3.58 -1.99 -8.19; Cu -3.58 -1.99 8.19; Cu 3.58 -1.99 8.19; Cu 0.00 3.59 -8.94; Cu 0.00 3.59 8.94; Cu -5.36 -3.59 -7.38; Cu -5.36 -3.59 7.38; Cu 0.00 1.23 -9.78; Cu 0.00 1.23 9.79; Cu 5.37 2.01 -8.19; Cu 5.36 2.01 8.19; Cu -3.58 3.59 -8.94; Cu 3.58 3.59 -8.94; Cu -3.57 3.59 8.94; Cu 3.58 3.59 8.94; Cu 1.79 -2.77 -9.78; Cu -1.79 -2.77 -9.78; Cu 1.79 -2.77 9.78; Cu -1.79 -2.77 9.78; Cu -5.36 -0.41 -8.94; Cu -5.36 -0.41 8.94; Cu -3.57 1.23 -9.78; Cu 3.58 1.23 -9.78; Cu -3.57 1.23 9.79; Cu 3.58 1.23 9.79; Cu 0.00 -1.20 -10.67; Cu 0.00 -1.20 10.67; Cu -1.79 2.79 -10.67; Cu 1.79 2.79 -10.67; Cu -1.79 2.79 10.67; Cu 1.79 2.79 10.67; Cu -3.57 -1.20 -10.67; Cu 3.58 -1.20 -10.67; Cu -3.57 -1.20 10.67; Cu 3.58 -1.20 10.67; Cu -1.79 0.38 -11.21; Cu 1.79 0.38 -11.21; Cu -1.79 0.38 11.21; Cu 1.79 0.38 11.21; Cu -5.36 -2.77 -9.78; Cu -5.36 -2.77 9.79; Cu 0.00 -3.61 -11.21; Cu 0.00 -3.61 11.21; Cu 5.37 2.79 -10.67; Cu 5.37 2.79 10.67; Cu -3.57 -3.61 -11.21; Cu 3.58 -3.61 -11.21; Cu -3.57 -3.61 11.21; Cu 3.58 -3.61 11.21; Cu 5.37 0.38 -11.21; Cu 5.37 0.38 11.21; Cu 0.00 1.93 -12.34; Cu -1.79 -2.07 -12.34; Cu 1.79 -2.07 -12.34; Cu -3.57 1.93 -12.34; Cu 3.58 1.93 -12.34; Cu -5.36 -2.07 -12.34"}, "run_times": ["relaxations with the learned potential PET-MAD, which propose the guest's sites, 3 runs (108 to 180 atoms): 87 to 688 s each on 16 vCPUs (AMD EPYC, Intel Xeon).", "r²SCAN relaxation, 4 runs (108 to 180 atoms): 95 to 217 s each on 8 vCPUs (AMD EPYC).", "r²SCAN single point, with a search for lower electronic states, in the DFT code (108 atoms): 354 s on 16 vCPUs (AMD EPYC).", "r²SCAN single point, with a search for lower electronic states, in the DFT code, 5 runs (109 to 181 atoms): 40 to 94 s each on one H100.", "r²SCAN single point, with a search for lower electronic states, in the DFT code, 6 runs (108 to 181 atoms): 35 to 88 s each on one H200.", "PBEsol stresses of the perfect crystal, for its lattice, in the DFT code (1 atoms): 4 s on 16 vCPUs (AMD EPYC).", "PBEsol single point, with a search for lower electronic states, in the DFT code, 2 runs (108 to 109 atoms): 428 to 594 s each on 8 vCPUs (AMD EPYC).", "RPBE stresses of the perfect crystal, for its lattice, in the DFT code (1 atoms): 5 s on 16 vCPUs (AMD EPYC).", "RPBE single point, with a search for lower electronic states, in the DFT code, 2 runs (108 to 109 atoms): 426 to 596 s each on 8 vCPUs (AMD EPYC).", "r²SCAN relaxation, 7 runs (180 to 181 atoms): 11 to 22 s each on one H200.", "r²SCAN relaxation, 6 runs (180 to 181 atoms): 10 to 17 s each on one H100.", "PBEsol single point, with a search for lower electronic states, in the DFT code, 2 runs (181 atoms): 27 to 37 s each on one H200.", "PBEsol single point, with a search for lower electronic states, in the DFT code, 2 runs (180 atoms): 30 to 41 s each on one H100.", "RPBE single point, with a search for lower electronic states, in the DFT code, 3 runs (180 to 181 atoms): 32 to 47 s each on one H100.", "RPBE single point, with a search for lower electronic states, in the DFT code (180 atoms): 39 s on one H200."]}